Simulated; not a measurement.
{"formula": "TiPdSb", "space_group": "P-62m", "property": "Bader charges", "method": {"name": "r²SCAN, with Bader's analysis of the density", "program": "our DFT code", "known_error": "In our tests on over 100 crystals, our DFT code's and VASP's mean charges of an element differed by 0.01 e in the median, and by about 0.3 e at most, in perchlorates, where our DFT code's match a calculation with all the electrons."}, "notes": ["Sites are numbered by element in the order of the structure's list, and are given only where an element's atoms differ by 0.05 e or more.", "A Bader charge is not an oxidation state: in a salt it's usually smaller, and in an alloy it also counts how the atoms share the space.", "Our own script averages the atoms' charges, and gives any maximum of the density on a bond between two like atoms of a non-metal or metalloid to those atoms.", "Electrons between the atoms, as in an electride, count as an atom's unless the density has a maximum there.", "The values leave out spin–orbit coupling.", "The remaining notes are on the crystal's structure and ground state.", "r²SCAN can give a metal moments that are too large, or that the real one lacks, and can choose the wrong order."], "caution": "The crystal's structure or ground state is in some doubt; see the notes after the results.", "values": {"mean_charges_e": {"Ti": 1.3, "Pd": -0.7, "Sb": -0.6}, "charges_of_unlike_sites_e": {"Sb1": -0.24, "Sb2": -0.78}, "mean_basin_volumes_Å3": {"Ti": 12.3, "Pd": 19.2, "Sb": 23.8}}, "structure": {"cell": {"a": 6.813, "c": 4.136}, "sites": [["Ti", "3f", 0.4217, 0, 0], ["Pd", "3g", 0.7485, 0, 0.5], ["Sb", "1a", 0, 0, 0], ["Sb", "2d", "1/3", "2/3", 0.5]], "relaxed_in": "r²SCAN", "starting_structure": "a guess, made by putting other elements into a known structure and scaling its cell"}, "ground_state": {"method": "r²SCAN", "program": "our DFT code", "energy_above_hull_meV_per_atom": 65, "magnetic_order": "antiferromagnetic"}, "notes_on_the_results": {"notes": ["The remaining notes are on the crystal's structure and ground state.", "The ground state's bands, in r²SCAN, touch or overlap only slightly, and that functional can close a real gap."]}, "run_times": {"this_property": ["Our DFT code, r²SCAN single point with Bader charges (18 atoms, 384 k-points, spin-polarised): 59 s on 16 vCPUs (AMD EPYC)."]}}